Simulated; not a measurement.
{"reaction": "MoH2Cp2 + Si(NH2)(OSiH3)3 → MoH(NHSi(OSiH3)3)Cp2 + H2", "site": "Si(NH2)(OSiH3)3 stands for an amino group on oxide. The surface is silicon oxynitride.", "what": "Exchange. It breaks Mo–H and H–N, and makes Mo–N and H–H.", "abbreviations": {"Cp": "cyclopentadienyl, C5H5"}, "about": "In area-selective deposition, unwanted growth often starts at a few sites or flaws of the surface that should stay bare. This is one first reaction at such a site, of a precursor, a fragment of one, an inhibitor, a co-reactant or a by-product. The second reactant is a small molecule that stands for one site of a surface, and its other groups only cap the bonds that would go on into the solid. It's free in the gas, so it lacks the solid's stiffness, crowding and neighbouring sites, and a cap that bends round and binds can set a value or a trend. Each molecule is taken as a monomer, though some dimerise, as many of Al's do. The entropies and rates are those of two free molecules, so they don't give a chance of sticking to a surface. The reaction was listed by rule, so the same pair may react faster in another way, and its molecules may never have been made. A complex may be held by a cap, and needn't be the lowest. Formulas show which atoms were joined at the start, and no multiple bonds.", "method": {"program": "PySCF 2.15.1, in Gaussian basis sets with density fitting. Elements beyond Kr have scalar-relativistic core potentials, and lighter ones no relativity.", "search": "The learned potential OrbMol-v2 searched each molecule's shapes, conformers and spins. It sought the path from random guesses with the bonds half made, and by drawing the free molecules together, and followed each saddle down on both sides. Isomers of one complex are taken to interconvert freely.", "structures": "The lowest few forms of each molecule and the lowest path's saddles were relaxed in ωB97X-D3(BJ), in def2-TZVP with def2-SVP on C and H. So were that path's intermediates, and the reactants' complex and the deepest one where the potential binds them by over 34 kJ/mol, in one whole spin. That functional also gave the harmonic vibrations (by finite differences), the dipoles, the Mayer bond orders and the Hirshfeld charges, whose free atoms are spherical, spin-restricted Hartree–Fock ones.", "energies": "Single points on those structures in def2-TZVPD, with no counterpoise correction. ωB97M-V is the main method, and each molecule has the spin that is lowest in it. Open shells are unrestricted, and so is a singlet saddle, pair's complex or molecule with a partly filled d shell, where ωB97X-D3(BJ) finds that lower. Those states were tested for stability only in that functional, from which the others start. The d⁰ molecules of Cr, Ru and Os were tested too, unless a doubt says otherwise, but are taken as open shells only where all four functionals prefer that by 8 kJ/mol or more, since exact exchange favours it. Other singlet molecules are restricted and untested. r²SCAN has no exact exchange, and usually puts barriers too low. Spin–orbit coupling is left out, but for the levels of free O, OH and halogen atoms, which are from separate first-order PBE0 runs in our DFT code.", "thermal_terms": "Ideal gases at 1 bar, of rigid rotors with unscaled harmonic vibrations, each in one conformer. The entropy of modes under about 100 cm⁻¹ is damped by Grimme's formula. All the methods share these terms.", "rates": "Transition-state theory from the free reactants over each saddle, with Eckart's tunnelling. That is in series with their meeting, as hard spheres 5 Å across, and with the products' parting, by detailed balance with such a meeting (or for a single product, with its falling apart at kT/h). They're forward rates, in the limit of high pressure, with any complex in a steady state. An error of 10 kJ/mol changes one eightfold at 300 °C. The shared entropies' error can be tenfold too, and isn't in the spread."}, "known_errors": ["Against measurements on small molecules, ωB97M-V missed three of our five marks. Its reaction enthalpies are off by 7 kJ/mol on average (8%) in 27 cases with no transition metal, which passed, and by 20 (24%) in 14 with one, which missed. Its 16 rates of abstraction are off threefold on average, which passed. Its 12 other rates are off twentyfold, and their changes between like cases by 106%, which missed. The worst are its only two of transition metals: Ti(NMe2)4 with NH3 is ten million times too slow, for no known reason, and Fe(CO)4 with H2, which changes spin, 20,000 times too fast. Its 20 activation energies are off by 7 kJ/mol (42%), which missed. In that order CCSD(T), which lacks that Ti case, is off by 6%, 16%, elevenfold, eightfold and 21%. Four more cases have no calculated rate. Nearly all the rates are of silanes and germanes, and none is of Mo, W, Ru, Rh or Ir, nor of an exchange between centres, a silylation, an addition to an oxo or a transfer of O.", "In 47 random cases with a rate, most of them small, a separate search from other random starts gave one over ten times higher in 1 (2%), by 300,000 times, and over ten times lower in 2.", "DFT refines only the potential's lowest saddle for a stage, unless that fails. ", "No site's model was checked against a measurement on a surface. So a small difference between two sites may be chance."], "molecules": {"MoH2Cp2": {"spin": "singlet", "reacting_bonds": ["Mo–H 1.67 Å, order 0.84"], "charges_e": ["Mo +0.35"], "dipole_D": 1.38, "symmetry_number": 2}, "Si(NH2)(OSiH3)3": {"spin": "singlet", "reacting_bonds": ["H–N 1.01 Å, order 0.93"], "dipole_D": 1.16, "symmetry_number": 1}, "MoH(NHSi(OSiH3)3)Cp2": {"spin": "singlet", "reacting_bonds": ["Mo–N 2.10 Å, order 0.75"], "charges_e": ["Mo +0.49"], "dipole_D": 4.83, "symmetry_number": 1}, "H2": {"spin": "singlet", "reacting_bonds": ["H–H 0.76 Å, order 1.00"], "dipole_D": 0.0, "symmetry_number": 2}}, "reaction_enthalpy_at_298_K_kJ_mol": {"ωB97M-V": 21.1, "PW6B95-D3(BJ)": 12.6, "PBE0-D3(BJ)": 25.0, "r²SCAN-D4": 18.7, "range": "12.4 kJ/mol, 64% of their mean size", "signs": "agree"}, "of_which_zero_point_kJ_mol": -14.8, "reaction_entropy_at_298_K_J_mol_K": -95.1, "ωB97M-V_reaction_free_energy_at_1_bar_kJ_mol": {"100 °C": 56.9, "200 °C": 66.5, "300 °C": 75.8, "400 °C": 84.9}, "paths": [{"whole_spin": "singlet", "tries": 224, "path": "The lowest found. A lower one may exist.", "stages": [{"saddle_between": "the reactants' complex and the products' complex, by descents in DFT", "imaginary_mode_cm-1": "1134i", "enthalpy_over_the_free_reactants_at_298_K_kJ_mol": {"ωB97M-V": 230.7, "PW6B95-D3(BJ)": 222.7, "PBE0-D3(BJ)": 216.6, "r²SCAN-D4": 208.8, "range": "21.9 kJ/mol, 10% of their mean size", "signs": "agree"}, "of_which_zero_point_kJ_mol": -4.4, "entropy_at_298_K_J_mol_K": -218.7, "parting": ["Mo–H 1.85 Å, order 0.53", "H–N 1.37 Å, order 0.27"], "forming": ["Mo–N 2.20 Å, order 0.47", "H–H 0.98 Å, order 0.48"], "other_bonds_between_the_two": ["Mo–H 1.91 Å, order 0.28"], "charge_on_the_first_reactants_atoms_e": 0.2, "structure_Å": "Mo 0.00 0.00 0.00; C 2.11 -0.77 0.73; H 2.70 -0.11 1.37; C 1.97 -0.58 -0.68; H 2.44 0.17 -1.31; C 1.18 -1.70 -1.09; H 0.95 -1.90 -2.14; C 1.36 -2.77 -0.08; H 0.99 -3.79 -0.18; C 1.92 -2.21 1.02; H 2.09 -2.69 1.98; C 0.40 1.52 1.59; H 0.98 1.28 2.48; C 0.91 2.06 0.36; H 1.96 2.28 0.14; C -0.18 2.28 -0.51; H -0.14 2.69 -1.51; C -1.36 1.87 0.17; H -2.36 1.87 -0.26; C -1.02 1.42 1.48; H -1.71 1.07 2.24; H 0.01 0.34 -1.62; H -0.44 -1.39 1.13; N -1.89 -0.97 -0.59; H -1.16 -1.44 0.47; H -2.72 -0.57 -0.19; Si -2.12 -1.90 -1.98; O -1.46 -1.28 -3.35; Si -1.16 0.20 -3.98; H -1.83 1.27 -3.20; H 0.30 0.46 -4.05; H -1.71 0.22 -5.37; O -3.73 -2.02 -2.25; Si -4.60 -1.90 -3.63; H -4.45 -0.55 -4.22; H -6.03 -2.13 -3.30; H -4.15 -2.91 -4.63; O -1.48 -3.39 -1.81; Si -0.81 -4.49 -2.82; H -1.79 -4.88 -3.88; H -0.45 -5.68 -2.02; H 0.41 -3.95 -3.47"}], "lowest_complexes_found": [{"what": "the reactants' complex", "enthalpy_over_the_free_reactants_at_298_K_kJ_mol": {"ωB97M-V": -40.5, "PW6B95-D3(BJ)": -45.6, "PBE0-D3(BJ)": -39.7, "r²SCAN-D4": -34.9, "range": "10.7 kJ/mol, 27% of their mean size", "signs": "agree"}, "entropy_at_298_K_J_mol_K": -189.1, "parting": ["Mo–H 1.68 Å, order 0.84", "H–N 1.01 Å, order 0.88"], "forming": ["Mo–N 4.01 Å, order 0.00", "H–H 2.09 Å, order 0.03"], "charge_on_the_first_reactants_atoms_e": 0.09}]}], "rates": {"°C": [100, 200, 300, 400], "log10_rate_constant_cm3_per_molecule_and_s": {"ωB97M-V": [-49.8, -43.0, -38.5, -35.3], "PW6B95-D3(BJ)": [-48.6, -42.1, -37.8, -34.7], "PBE0-D3(BJ)": [-47.8, -41.4, -37.2, -34.2], "r²SCAN-D4": [-46.7, -40.6, -36.5, -33.6], "range": [3.1, 2.4, 2.0, 1.7]}, "ωB97M-V_log10_chance_per_collision": [-40.1, -33.4, -28.9, -25.8], "ωB97M-V_limited_at_300_°C_by": "a saddle", "ωB97M-V_tunnelling_factor_at_the_highest_saddle": [2.6, 1.7, 1.4, 1.3]}, "run_times": ["search over shapes, conformers and spins, with the learned potential OrbMol-v2, 3 runs (2 to 23 atoms): 12 to 127 s each on 4 vCPUs (Intel Xeon).", "ωB97X-D3(BJ) relaxations and vibrations, and single points in four functionals, in PySCF (23 atoms): 2,501 s on 8 vCPUs (AMD EPYC).", "ωB97X-D3(BJ) relaxations and vibrations, and single points in four functionals, in PySCF (19 atoms): 1,183 s on 16 vCPUs (AMD EPYC).", "search over shapes, conformers and spins, with the learned potential OrbMol-v2 (40 atoms): 623 s on 16 vCPUs (AMD EPYC).", "ωB97X-D3(BJ) relaxations and vibrations, and single points in four functionals, in PySCF (40 atoms): 19,381 s on 32 vCPUs (AMD EPYC).", "ωB97X-D3(BJ) relaxations and vibrations, and single points in four functionals, in PySCF (2 atoms): 8 s on 4 vCPUs (AMD EPYC).", "search for a reaction's path, with the learned potential OrbMol-v2, 2 runs (42 atoms): 3,398 to 5,192 s each on 16 vCPUs (AMD EPYC).", "ωB97X-D3(BJ) saddle search and vibrations, and single points in four functionals, in PySCF (42 atoms): 42,528 s on 32 vCPUs (AMD EPYC).", "ωB97X-D3(BJ) relaxation of a complex, its vibrations, and single points in four functionals, in PySCF (42 atoms): 14,122 s on 32 vCPUs (AMD EPYC)."]}